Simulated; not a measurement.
{"material": "Cm AlGa₃N₄(010) [wurtzite (11-20)] on Cm ScAl₃N₄(010) [wurtzite (11-20)]", "family": "junctions of semiconductors and insulators", "design": {"substrate": "ScAl3N4", "film": "AlGa3N4", "fit": 1}, "method": "One abrupt interface between two stoichiometric slabs in vacuum, at 0 K, with the film strained to the substrate. Indices are on the axes of each space group's standard setting. Each crystal was relaxed beforehand in r²SCAN+rVV10 in VASP. The learned potential PET-MAD ranked its faces and endings, and with D3 chose the arrangement, and but for magnetic metals and some other magnets set the film's thinning and inner displacements and each slab's far face, which DFT holds as they are. r²SCAN+rVV10 in our DFT code (PAW, 480 eV, dipole correction) relaxed up to 6 Å on each side of the interface, and the same atoms of each slab alone, for up to three pairs of endings. The values are those of the pair with the highest work of separation less the cost of its two cuts, which is the potential's less what the bare slabs gain in DFT. Band edges are those of the unstrained bulk crystals in HSE06, plus any spin–orbit shift from r²SCAN in VASP, lined up by the atoms' potentials in each slab's middle, and followed to the interface along any field there.", "check_against_measurements": {"summary": "The valence offsets were compared with published measurements on 103 pairs, whatever face was measured, and the conduction offsets on 40, many of them derived from measured gaps. They were 0.91 and 0.93 eV off (root mean square). Half of the valence offsets were within 0.38 eV, but 19 missed by over 1 eV, and the worst by 3.9 eV. Sorted afterwards, those with a face that is said to be made neutral by a partly filled plane, or with a warning of a field, did no better than predicting no change, and those with a gap of over 6 eV were about 1.2 eV off. The work and the dipole are unchecked. About a fifth of the library was added after this comparison: most of its magnets, ordered alloys and semimetals, every crystal of over 24 atoms, and those with Pr, Nd or a noble gas.", "properties": {"valence offset": {"bar": "missed, with a mean error in a change of 0.92 eV, against a bar of 0.35 and 1.76 for predicting no change", "least_change_taken_as_resolved": "0.95 eV"}, "conduction offset": {"bar": "missed, with a mean error in a change of 0.70 eV, against a bar of 0.35 and 1.42 for predicting no change", "least_change_taken_as_resolved": "0.95 eV"}}}, "known_limit": "Our DFT code often warns that a k-mesh, which is shifted off Γ, lacks the crystal's symmetry. For 107 bulk crystals with that warning, the HSE06 gaps were within 0.1 eV of VASP's. Its effect on the slabs is untested.", "warnings": ["ScAl₃N₄ is a small ordered cell, which stands for a crystal whose mixed atoms are usually disordered. Its gap and band edges may differ from a random one's by a few tenths of an eV.", "AlGa₃N₄ is a small ordered cell, which stands for a crystal whose mixed atoms are usually disordered. Its gap and band edges may differ from a random one's by a few tenths of an eV.", "Nothing tests how far the two crystals would react in time, or whether this interface could be grown. Other faces, endings or oxygen contents can give very different values."], "substrate": {"formula": "ScAl3N4", "space_group": "Cm", "lattice_lengths_A": [11.554, 3.202, 5.592], "face": "(010)", "cells_in_the_ending": 1, "outer_planes_before_relaxing": "ScAl₃N₄, ScAl₃N₄ at 1.6 Å", "on_the_relaxed_bare_face": "each element's outermost atom lies at a depth of 0.0 Å for Sc, 0.1 Å for N and 0.4 Å for Al", "hse06_gap_eV": 5.04, "r2scan_rvv10_gap_without_spin_orbit_coupling_eV": 4.23, "spin_orbit_coupling_included": false, "bare_ionisation_energy_eV": 6.02, "bare_electron_affinity_eV": 0.98}, "film": {"formula": "AlGa3N4", "space_group": "Cm", "lattice_lengths_A": [11.642, 3.161, 5.475], "face": "(010)", "cells_in_the_ending": 1, "outer_planes_before_relaxing": "AlGa₃N₄, AlGa₃N₄ at 1.6 Å", "on_the_relaxed_bare_face": "each element's outermost atom lies at a depth of 0.0 Å for N, 0.2 Å for Ga and 0.3 Å for Al", "note": "The lattice lengths are the unstrained crystal's, and the bare levels the strained film's.", "hse06_gap_eV": 3.73, "r2scan_rvv10_gap_without_spin_orbit_coupling_eV": 2.87, "spin_orbit_coupling_included": true, "bare_ionisation_energy_eV": 6.69, "bare_electron_affinity_eV": 2.96}, "fit": "1 cell of AlGa₃N₄(010) on 1 of ScAl₃N₄(010), with [001] along [001], in 56.5 Å² and 192 atoms; the film is strained by +2.1% and −1.6% in the plane and −0.2% along its normal", "values": {"valence_offset_eV": 0.52, "conduction_offset_eV": -0.79, "work_of_separation_J_per_m2": 4.45, "shortest_distance_across_A": 1.87, "interface_dipole_eV": 1.19, "alignment": "straddling (type I), with the lower conduction edge in AlGa₃N₄ and the higher valence edge in AlGa₃N₄"}, "standard_errors": {}, "definitions": {"valence_offset_eV": "The film's valence edge less the substrate's.", "conduction_offset_eV": "The film's conduction edge less the substrate's.", "work_of_separation_J_per_m2": "The energy to part the interface into two relaxed slabs, with the film still strained.", "shortest_distance_across_A": "The shortest distance between an atom of the substrate and one of the film.", "interface_dipole_eV": "How far joining raises the film's levels against the substrate's, from where a common vacuum level puts them."}, "search": ["the learned potential PET-MAD, with D3's dispersion, relaxed 32 placings, and has a work of separation of 4.50 J/m² for this one", "ScAl₃N₄ ends, before relaxing and in one cell of its face, in ScAl₃N₄, ScAl₃N₄ at 1.6 Å", "AlGa₃N₄ ends, before relaxing and in one cell of its face, in AlGa₃N₄, AlGa₃N₄ at 1.6 Å", "ScAl₃N₄'s indices are on its ordered cell's axes, and its (010) is the (11-20) face of its parent wurtzite", "AlGa₃N₄'s indices are on its ordered cell's axes, and its (010) is the (11-20) face of its parent wurtzite"], "other_endings": [], "bonding": "shortest distance across 1.87 Å (Al–N, the film's atom first); contacts within 1.17 times their covalent radii and 0.7 Å of both atoms' shortest: Al–N 1.8 per nm² at 1.87 Å, N–Al 5.3 per nm² at 1.89–1.91 Å, Ga–N 5.3 per nm² at 1.95–1.99 Å, N–Sc 1.8 per nm² at 2.05 Å", "structure": {"cell_A": [[5.592, 0.0, 0.0], [0.0, 10.111, 0.0], [0.0, 0.0, 50.4]], "symbols": "Sc Al Al Al N N N N Sc Al Al Al N N N N Sc Al Al Al N N N N Sc Al Al Al N N N N Sc Al Al Al N N N N Sc Al Al Al N N N N Sc Al Al Al N N N N Sc Al Al Al N N N N Sc Al Al Al N N N N Sc Al Al Al N N N N Sc Al Al Al N N N N Sc Al Al Al N N N N Ga Ga Ga Al N N N N Ga Ga Ga Al N N N N Ga Ga Ga Al N N N N Ga Ga Ga Al N N N N Ga Ga Ga Al N N N N Ga Ga Ga Al N N N N Ga Ga Ga Al N N N N Ga Ga Ga Al N N N N Ga Ga Ga Al N N N N Ga Ga Ga Al N N N N Ga Ga Ga Al N N N N Ga Ga Ga Al N N N N", "substrate_atoms": 96, "positions_from_the_learned_potential_A": [[2.72, 4.99, 6.84], [4.48, 2.71, 7.41], [3.01, 0.13, 7.29], [4.41, 7.66, 7.32], [4.64, 4.47, 7.12], [2.86, 1.93, 7.2], [4.55, 9.41, 6.92], [2.78, 6.93, 7.2], [0.03, 10.06, 8.51], [1.87, 7.6, 8.65], [5.57, 5.1, 8.61], [1.83, 2.55, 8.66], [2.0, 9.51, 8.65], [0.0, 7.06, 8.66], [1.73, 4.41, 8.53], [0.01, 2.03, 8.71], [2.77, 5.04, 10.19], [4.69, 2.62, 10.3], [2.84, 0.04, 10.26], [4.64, 7.6, 10.28], [4.78, 4.52, 10.25], [2.82, 2.01, 10.26], [4.58, 9.48, 10.19], [2.78, 7.12, 10.28], [0.0, 10.11, 11.84], [1.91, 7.68, 11.84], [0.04, 5.11, 11.84], [1.86, 2.54, 11.84], [2.0, 9.58, 11.84], [0.04, 7.07, 11.84], [1.76, 4.41, 11.84], [0.0, 2.08, 11.84], [2.8, 5.05, 13.44], [4.7, 2.63, 13.44], [2.83, 0.05, 13.44], [4.66, 7.6, 13.44], [4.79, 4.53, 13.44], [2.84, 2.01, 13.44], [4.55, 9.47, 13.44], [2.8, 7.13, 13.44], [0.0, 10.11, 15.04], [1.91, 7.68, 15.04], [0.04, 5.11, 15.04], [1.86, 2.54, 15.04], [2.0, 9.58, 15.04], [0.04, 7.07, 15.04], [1.76, 4.41, 15.04], [0.0, 2.08, 15.04], [2.8, 5.05, 16.64], [4.7, 2.63, 16.64], [2.83, 0.05, 16.64], [4.66, 7.6, 16.64], [4.79, 4.53, 16.64], [2.84, 2.01, 16.64], [4.55, 9.47, 16.64], [2.8, 7.13, 16.64], [0.0, 10.11, 18.25], [1.91, 7.68, 18.25], [0.04, 5.11, 18.25], [1.86, 2.54, 18.25], [2.0, 9.58, 18.25], [0.04, 7.07, 18.25], [1.76, 4.41, 18.25], [0.0, 2.08, 18.25], [2.79, 5.05, 19.86], [4.7, 2.62, 19.83], [2.84, 0.04, 19.84], [4.65, 7.6, 19.83], [4.79, 4.53, 19.84], [2.83, 2.01, 19.84], [4.56, 9.47, 19.85], [2.8, 7.13, 19.83], [0.0, 10.1, 21.46], [1.9, 7.67, 21.42], [0.04, 5.1, 21.44], [1.85, 2.54, 21.43], [1.99, 9.58, 21.43], [0.03, 7.06, 21.42], [1.76, 4.41, 21.47], [5.59, 2.07, 21.41], [2.79, 5.03, 23.1], [4.68, 2.61, 22.99], [2.82, 0.04, 23.03], [4.64, 7.59, 23.0], [4.79, 4.51, 23.03], [2.81, 2.02, 23.03], [4.55, 9.46, 23.07], [2.79, 7.1, 22.99], [5.57, 10.09, 24.69], [1.87, 7.62, 24.57], [0.0, 5.09, 24.63], [1.83, 2.57, 24.61], [1.96, 9.51, 24.58], [0.02, 7.03, 24.57], [1.76, 4.45, 24.79], [0.01, 2.05, 24.55], [1.61, 2.67, 43.31], [0.14, 5.21, 43.3], [1.63, 7.73, 43.31], [0.15, 0.14, 43.28], [1.83, 4.48, 43.46], [5.53, 7.02, 43.56], [1.79, 9.54, 43.5], [5.55, 1.89, 43.53], [4.59, 7.63, 42.01], [2.78, 0.03, 41.99], [4.6, 2.56, 42.01], [2.77, 5.08, 41.97], [4.65, 9.57, 41.94], [2.77, 1.97, 41.96], [4.57, 4.5, 41.95], [2.76, 6.97, 41.96], [1.81, 2.58, 40.35], [5.56, 5.09, 40.35], [1.82, 7.62, 40.35], [5.56, 0.04, 40.35], [1.86, 4.53, 40.37], [5.55, 7.03, 40.39], [1.79, 9.56, 40.37], [5.56, 1.94, 40.38], [4.62, 7.63, 38.8], [2.76, 0.03, 38.8], [4.62, 2.56, 38.8], [2.76, 5.1, 38.8], [4.65, 9.58, 38.8], [2.77, 1.97, 38.8], [4.57, 4.5, 38.8], [2.77, 6.99, 38.8], [1.82, 2.58, 37.22], [5.56, 5.08, 37.22], [1.83, 7.62, 37.22], [5.56, 0.04, 37.22], [1.86, 4.53, 37.22], [5.56, 7.03, 37.22], [1.78, 9.56, 37.22], [5.57, 1.93, 37.22], [4.62, 7.63, 35.64], [2.76, 0.03, 35.64], [4.62, 2.56, 35.64], [2.76, 5.1, 35.64], [4.65, 9.58, 35.64], [2.77, 1.97, 35.64], [4.57, 4.5, 35.64], [2.77, 6.99, 35.64], [1.82, 2.58, 34.06], [5.56, 5.08, 34.06], [1.83, 7.62, 34.06], [5.56, 0.04, 34.06], [1.86, 4.53, 34.06], [5.56, 7.03, 34.06], [1.78, 9.56, 34.06], [5.57, 1.93, 34.06], [4.62, 7.63, 32.49], [2.76, 0.03, 32.49], [4.62, 2.56, 32.49], [2.76, 5.1, 32.49], [4.65, 9.58, 32.49], [2.77, 1.97, 32.49], [4.57, 4.5, 32.49], [2.77, 6.99, 32.49], [1.82, 2.58, 30.91], [5.56, 5.09, 30.91], [1.83, 7.62, 30.91], [5.56, 0.04, 30.93], [1.85, 4.53, 30.92], [5.57, 7.02, 30.91], [1.77, 9.56, 30.92], [5.57, 1.93, 30.91], [4.62, 7.63, 29.34], [2.76, 0.03, 29.35], [4.62, 2.56, 29.33], [2.76, 5.09, 29.36], [4.64, 9.58, 29.4], [2.76, 1.97, 29.33], [4.57, 4.5, 29.34], [2.77, 6.99, 29.33], [1.82, 2.57, 27.75], [5.56, 5.08, 27.77], [1.82, 7.61, 27.74], [5.54, 0.03, 27.84], [1.85, 4.52, 27.81], [5.57, 7.01, 27.77], [1.75, 9.56, 27.78], [5.56, 1.93, 27.74], [4.61, 7.58, 26.18], [2.77, 0.02, 26.22], [4.62, 2.59, 26.15], [2.74, 5.09, 26.24], [4.57, 9.51, 26.39], [2.76, 1.97, 26.15], [4.57, 4.55, 26.16], [2.75, 6.98, 26.14]], "relaxed_positions_A": [[2.72, 4.99, 6.84], [4.48, 2.71, 7.41], [3.01, 0.13, 7.29], [4.41, 7.66, 7.32], [4.64, 4.47, 7.12], [2.86, 1.93, 7.2], [4.55, 9.41, 6.92], [2.78, 6.93, 7.2], [0.03, 10.06, 8.51], [1.87, 7.6, 8.65], [5.57, 5.1, 8.61], [1.83, 2.55, 8.66], [2.0, 9.51, 8.65], [0.0, 7.06, 8.66], [1.73, 4.41, 8.53], [0.01, 2.03, 8.71], [2.77, 5.04, 10.19], [4.69, 2.62, 10.3], [2.84, 0.04, 10.26], [4.64, 7.6, 10.28], [4.78, 4.52, 10.25], [2.82, 2.01, 10.26], [4.58, 9.48, 10.19], [2.78, 7.12, 10.28], [0.0, 10.11, 11.84], [1.91, 7.68, 11.84], [0.04, 5.11, 11.84], [1.86, 2.54, 11.84], [2.0, 9.58, 11.84], [0.04, 7.07, 11.84], [1.76, 4.41, 11.84], [0.0, 2.08, 11.84], [2.8, 5.05, 13.44], [4.7, 2.63, 13.44], [2.83, 0.05, 13.44], [4.66, 7.6, 13.44], [4.79, 4.53, 13.44], [2.84, 2.01, 13.44], [4.55, 9.47, 13.44], [2.8, 7.13, 13.44], [0.0, 10.11, 15.04], [1.91, 7.68, 15.04], [0.04, 5.11, 15.04], [1.86, 2.54, 15.04], [2.0, 9.58, 15.04], [0.04, 7.07, 15.04], [1.76, 4.41, 15.04], [0.0, 2.08, 15.04], [2.8, 5.05, 16.64], [4.7, 2.63, 16.64], [2.83, 0.05, 16.64], [4.66, 7.6, 16.64], [4.79, 4.53, 16.64], [2.84, 2.01, 16.64], [4.55, 9.47, 16.64], [2.8, 7.13, 16.64], [0.0, 10.11, 18.25], [1.91, 7.68, 18.25], [0.04, 5.11, 18.25], [1.86, 2.54, 18.25], [2.0, 9.58, 18.25], [0.04, 7.07, 18.25], [1.76, 4.41, 18.25], [0.0, 2.08, 18.25], [2.79, 5.04, 19.86], [4.7, 2.62, 19.84], [2.83, 0.05, 19.84], [4.65, 7.6, 19.83], [4.79, 4.53, 19.84], [2.83, 2.02, 19.84], [4.56, 9.47, 19.85], [2.8, 7.12, 19.83], [-0.0, 10.09, 21.47], [1.9, 7.67, 21.42], [0.03, 5.11, 21.44], [1.85, 2.54, 21.43], [1.99, 9.57, 21.43], [0.03, 7.07, 21.43], [1.76, 4.42, 21.48], [5.59, 2.06, 21.42], [2.79, 5.02, 23.11], [4.69, 2.61, 23.0], [2.82, 0.05, 23.04], [4.64, 7.59, 23.01], [4.79, 4.51, 23.03], [2.82, 2.02, 23.03], [4.54, 9.47, 23.08], [2.79, 7.08, 23.0], [5.58, 10.08, 24.7], [1.88, 7.62, 24.58], [-0.0, 5.1, 24.65], [1.83, 2.57, 24.62], [1.96, 9.5, 24.58], [0.03, 7.04, 24.57], [1.76, 4.45, 24.8], [0.01, 2.04, 24.55], [1.61, 2.67, 43.33], [0.14, 5.21, 43.31], [1.63, 7.73, 43.33], [0.15, 0.14, 43.3], [1.83, 4.48, 43.47], [5.53, 7.02, 43.58], [1.79, 9.53, 43.52], [5.55, 1.89, 43.55], [4.59, 7.63, 42.02], [2.78, 0.03, 42.01], [4.6, 2.56, 42.02], [2.77, 5.08, 41.99], [4.64, 9.57, 41.96], [2.77, 1.97, 41.98], [4.57, 4.5, 41.97], [2.76, 6.97, 41.98], [1.81, 2.58, 40.37], [5.56, 5.09, 40.37], [1.82, 7.62, 40.37], [5.56, 0.04, 40.37], [1.86, 4.53, 40.38], [5.55, 7.03, 40.41], [1.79, 9.56, 40.39], [5.56, 1.93, 40.4], [4.62, 7.63, 38.82], [2.76, 0.03, 38.82], [4.62, 2.56, 38.82], [2.76, 5.09, 38.82], [4.65, 9.58, 38.82], [2.77, 1.97, 38.82], [4.57, 4.5, 38.82], [2.77, 6.99, 38.82], [1.82, 2.58, 37.24], [5.56, 5.08, 37.24], [1.83, 7.62, 37.24], [5.56, 0.04, 37.24], [1.86, 4.53, 37.24], [5.56, 7.02, 37.24], [1.78, 9.56, 37.24], [5.57, 1.93, 37.24], [4.62, 7.63, 35.66], [2.76, 0.03, 35.66], [4.62, 2.56, 35.66], [2.76, 5.09, 35.66], [4.65, 9.58, 35.66], [2.77, 1.97, 35.66], [4.57, 4.5, 35.66], [2.77, 6.99, 35.66], [1.82, 2.58, 34.08], [5.56, 5.08, 34.08], [1.83, 7.62, 34.08], [5.56, 0.04, 34.08], [1.86, 4.53, 34.08], [5.56, 7.02, 34.08], [1.78, 9.56, 34.08], [5.57, 1.93, 34.08], [4.62, 7.63, 32.5], [2.76, 0.03, 32.5], [4.62, 2.56, 32.5], [2.76, 5.09, 32.5], [4.65, 9.58, 32.5], [2.77, 1.97, 32.5], [4.57, 4.5, 32.5], [2.77, 6.99, 32.5], [1.82, 2.58, 30.93], [5.56, 5.09, 30.93], [1.82, 7.61, 30.92], [5.56, 0.04, 30.95], [1.85, 4.53, 30.94], [5.56, 7.02, 30.93], [1.77, 9.56, 30.93], [5.57, 1.93, 30.92], [4.62, 7.63, 29.35], [2.76, 0.03, 29.36], [4.62, 2.56, 29.35], [2.76, 5.09, 29.37], [4.64, 9.58, 29.41], [2.77, 1.97, 29.34], [4.57, 4.5, 29.35], [2.77, 6.99, 29.34], [1.82, 2.57, 27.76], [5.56, 5.08, 27.78], [1.82, 7.61, 27.76], [5.54, 0.04, 27.86], [1.85, 4.52, 27.82], [5.57, 7.01, 27.78], [1.75, 9.56, 27.79], [5.56, 1.94, 27.75], [4.61, 7.58, 26.2], [2.76, 0.03, 26.23], [4.62, 2.59, 26.16], [2.74, 5.09, 26.25], [4.57, 9.51, 26.4], [2.76, 1.97, 26.15], [4.57, 4.55, 26.17], [2.74, 6.98, 26.15]], "largest_force_eV_per_A": 0.052}, "run_times": ["structure search with the learned potential PET-MAD and D3 (192 atoms): 414 s on 16 vCPUs (Intel Xeon).", "r²SCAN+rVV10 potentials and edges of a bulk crystal in our DFT code, 2 runs (8 atoms): 4 to 8 s each on 16 vCPUs (AMD EPYC, Intel Xeon).", "HSE06 band edges of a bulk crystal in our DFT code, 2 runs (8 atoms): 8 to 14 s each on 16 vCPUs (AMD EPYC, Intel Xeon).", "r²SCAN+rVV10 relaxation of a slab in our DFT code, 3 runs (96 to 192 atoms): 50 to 145 s each on 16 vCPUs (AMD EPYC, Intel Xeon).", "r²SCAN+rVV10 single point of a slab in our DFT code, 3 runs (96 to 192 atoms): 20 to 77 s each on 16 vCPUs (AMD EPYC)."]}